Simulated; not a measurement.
{"formula": "YPd3Ga4", "space_group": "P4/mmm", "property": "Bader charges", "method": {"name": "r²SCAN, with Bader's analysis of the density", "program": "our DFT code", "known_error": "In our tests on over 100 crystals, our DFT code's and VASP's mean charges of an element differed by 0.01 e in the median, and by about 0.3 e at most, in perchlorates, where our DFT code's match a calculation with all the electrons."}, "notes": ["Sites are numbered by element in the order of the structure's list, and are given only where an element's atoms differ by 0.05 e or more.", "A Bader charge is not an oxidation state: in a salt it's usually smaller, and in an alloy it also counts how the atoms share the space.", "Our own script averages the atoms' charges, and gives any maximum of the density on a bond between two like atoms of a non-metal or metalloid to those atoms.", "Electrons between the atoms, as in an electride, count as an atom's unless the density has a maximum there."], "structure": {"cell": {"a": 4.137, "c": 8.469}, "sites": [["Y", "1a", 0, 0, 0], ["Pd", "1b", 0, 0, 0.5], ["Pd", "2h", 0.5, 0.5, 0.1551], ["Ga", "4i", 0, 0.5, 0.3232]], "relaxed_in": "r²SCAN", "starting_structure": "a guess, made by putting other elements into a known structure and scaling its cell"}, "values": {"mean_charges_e": {"Y": 1.81, "Pd": -1.1, "Ga": 0.37}, "charges_of_unlike_sites_e": {"Pd1": -0.97, "Pd2": -1.17}, "mean_basin_volumes_Å3": {"Y": 16.6, "Pd": 22.0, "Ga": 15.6}}, "ground_state": {"method": "r²SCAN", "program": "our DFT code", "energy_above_hull_meV_per_atom": 125, "magnetic_order": "none"}, "run_times": {"this_property": ["Our DFT code, r²SCAN single point with Bader charges (8 atoms, 576 k-points): 20 s on 4 vCPUs (AMD EPYC)."]}}